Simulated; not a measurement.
{"property": "capture of carriers at a defect's level", "host": "crystalline InGaZnO₄, with Ga and Zn ordered in rows", "formula": "InGaZnO4", "space_group": "P2/m", "defect": "Ga on a site of Zn next to a vacancy of Zn", "symbol": "Ga_Zn–v_Zn", "level": "(+1/0)", "method": "Every value is calculated by DFT, and not measured, in a plane-wave PAW program. The cell has 168 sites, on r²SCAN's lattice. Each charge's start came from a search of many sites, shapes and spins in r²SCAN and HSE06, on an earlier build. HSE06 relaxed those starts. To find two states that a downhill path joins, one charge's structure is then given the other charge and relaxed. There is no spin–orbit coupling, dispersion term, vibrational entropy or narrowing of the gap by vibrations.", "no_result_in_HSE06": "When the lowest Ga_Zn–v_Zn(+1) was given an electron, it relaxed to a state 2.39 eV above the lowest Ga_Zn–v_Zn(0). When the lowest Ga_Zn–v_Zn(0) was given a hole, it relaxed to a state 1.71 eV above the lowest Ga_Zn–v_Zn(+1). No two localised states with their level in the gap were obtained. So it has no curves, which doesn't show that the real defect lacks this level.", "run_times": ["HSE06 relaxation and search for lower electronic states in the DFT code, 4 runs (167 atoms): 22 to 88 s each on one H100."]}